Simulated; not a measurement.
{"formula": "Cs3NaGe4", "space_group": "Cmcm", "property": "effective masses", "method": {"name": "r²SCAN without spin–orbit coupling or phonons, as the bare bands' conductivity masses, averaged over each edge's carriers at 300 K", "program": "The DFT code and BoltzTraP2 26.3.1", "known_error": "In our tests against HSE06 with spin–orbit coupling, r²SCAN's mean masses were 8% off for the electrons of 12 semiconductors and 13% off for the holes of nine, which were mostly too light."}, "notes": ["A carrier's mass is the harmonic mean over directions.", "The distance to the next band is the least at one k-point, among the states within 0.1 eV of the edge.", "Coordinates of k are in the reciprocal axes of the conventional cell.", "The remaining notes are on the crystal's structure and ground state.", "The gap in r²SCAN is typically 20 to 30% too narrow, by our tests."], "values": {"electron_mass_mₑ": 0.45, "electron_masses_by_direction_mₑ": {"along b": 0.4, "along a": 0.46, "along c": 0.51}, "electron_density_of_states_mass_mₑ": 0.44, "effective_density_of_conduction_states_at_300_K_per_cm3": 7.4e+18, "conduction_bottom_at": "zone-boundary point k = (0, 1, 0)", "distance_to_the_next_conduction_band_eV": 0.6, "hole_mass_mₑ": 2.2, "hole_masses_by_direction_mₑ": {"along a": 0.99, "along b": 5.0, "along c": 6.6}, "hole_density_of_states_mass_mₑ": 5.9, "effective_density_of_valence_states_at_300_K_per_cm3": 3.6e+20, "valence_top_at": "near k = (0.4, 0, 0.12)", "distance_to_the_next_valence_band_eV": 0.0}, "structure": {"cell": {"a": 6.945, "b": 16.173, "c": 10.295}, "sites": [["Cs", "4c", 0, 0.2381, 0.25], ["Cs", "8f", 0, 0.3871, 0.554], ["Na", "4a", 0, 0, 0], ["Ge", "8f", 0, 0.166, 0.6274], ["Ge", "8g", 0.191, 0.9461, 0.25]], "relaxed_in": "r²SCAN", "starting_structure": "a guess, made by putting other elements into another crystal's structure, and relaxing or resizing it with learned potentials"}, "ground_state": {"method": "r²SCAN", "program": "dft", "energy_above_hull_meV_per_atom": 0, "magnetic_order": "none"}, "run_times": {"this_property": ["r²SCAN single point with band energies, 6 runs (16 atoms, 24 k-points): from 13 s (bands at 27 k-points) to 62 s (bands at 320 k-points) on 16 vCPUs, summing to 3.2 min.", "r²SCAN single point with band energies (16 atoms, 24 k-points, bands at 1 k-point): 17 s on 4 vCPUs (Intel Xeon).", "BoltzTraP2, band interpolation and Boltzmann transport (16 atoms, 6 bands, 535 irreducible k-points): 8 s on 4 vCPUs (AMD EPYC).", "Together these used 53 vCPU-minutes."]}}